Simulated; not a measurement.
{"material": "amorphous Si₆₉Sr₁₉Sc₁₂ oxynitride with 18% N", "family": "silicate, aluminate and oxynitride glasses", "design": {"Al": 0, "Mg": 0, "Sr": 19, "La": 0, "Y": 0, "Sc": 12, "Ta": 0, "Ti": 0, "nitrogen": 18}, "nominal_atomic_percent": {"Si": 26.48, "Sr": 7.29, "Sc": 4.61, "O": 50.53, "N": 11.09}, "method": "One small cell of this glass, which a learned potential quenched from the melt. r²SCAN in the DFT code relaxed the atoms without spin, in a cell whose volume the potential had set, and HSE06 was run on the result. A gap lies between a cell's highest filled and lowest empty levels at Γ, so tail and defect states count. The formation energy is from the elements' crystals and O₂ and N₂ molecules, with no correction. The quench is many orders of magnitude faster than any real melt's, and the glass has no hydrogen or pores, so a deposited film may be denser or lighter. This composition may crystallise, unmix or lose nitrogen when it is really melted.", "check_against_measurements": "None of these values has been checked against measurements.", "atoms_in_the_cell": {"N": 10, "O": 41, "Sc": 4, "Si": 22, "Sr": 6}, "shows_crystalline_order": false, "formation_energy_ev_per_atom": -2.697, "r2scan_gap_ev": 4.048, "hse06_gap_ev": 5.032, "relaxation": {"converged": true, "steps": 7, "energy_change_ev": -0.114, "largest_force_left_ev_per_angstrom": 0.032}, "structure_from_the_learned_potential": {"cubic_cell_side_angstrom": 10.513, "positions_angstrom": {"N": [[3.942, 0.184, 6.655], [1.484, 1.732, 7.432], [6.39, 2.065, 7.052], [3.312, 5.979, 1.35], [10.064, 8.807, 1.208], [8.404, 8.821, 9.245], [2.213, 6.202, 3.959], [0.458, 5.94, 1.794], [1.634, 3.804, 2.102], [3.121, 8.851, 4.442]], "O": [[9.336, 1.451, 2.914], [3.85, 3.899, 3.148], [8.487, 0.555, 7.749], [3.238, 3.675, 8.304], [7.889, 2.803, 4.604], [7.532, 8.73, 6.643], [4.295, 5.539, 5.315], [7.208, 4.657, 6.181], [7.813, 6.066, 8.475], [10.104, 5.706, 5.311], [3.998, 3.315, 0.441], [1.969, 9.573, 8.259], [10.04, 0.48, 10.107], [9.362, 6.597, 10.469], [3.386, 1.422, 2.025], [8.497, 10.424, 4.863], [7.039, 2.795, 2.04], [6.226, 6.072, 1.497], [1.953, 2.033, 10.06], [7.793, 8.26, 3.891], [5.266, 3.156, 5.031], [0.412, 8.107, 4.564], [9.238, 4.053, 2.584], [10.166, 6.962, 8.039], [1.319, 10.258, 5.823], [4.828, 7.067, 3.405], [4.593, 7.84, 6.003], [2.674, 3.487, 5.662], [0.815, 10.252, 3.302], [7.291, 2.247, 9.639], [7.931, 10.217, 1.17], [6.121, 10.209, 8.311], [3.395, 6.806, 9.006], [8.986, 3.018, 7.747], [0.744, 4.247, 7.506], [1.536, 7.606, 10.465], [4.347, 8.041, 0.738], [5.845, 9.865, 4.944], [4.431, 1.486, 9.036], [10.091, 3.675, 0.123], [1.889, 6.889, 6.346]], "Sc": [[0.101, 2.214, 9.208], [1.633, 7.609, 8.143], [9.39, 5.062, 7.11], [9.182, 9.877, 2.918]], "Si": [[7.648, 9.675, 7.976], [0.079, 7.271, 0.831], [0.918, 6.613, 5.052], [0.061, 4.232, 1.562], [5.18, 0.904, 7.66], [8.319, 2.67, 2.97], [2.029, 3.326, 7.179], [3.147, 7.079, 0.061], [1.492, 9.359, 4.451], [4.37, 9.419, 5.507], [4.819, 6.764, 1.799], [9.084, 9.747, 0.119], [2.035, 5.52, 2.407], [7.39, 9.288, 5.065], [7.747, 2.015, 8.136], [6.707, 3.172, 5.735], [3.671, 7.057, 4.648], [3.938, 4.036, 4.771], [8.867, 7.179, 9.015], [3.17, 2.997, 1.919], [2.21, 0.219, 7.143], [3.366, 2.643, 9.584]], "Sr": [[7.468, 5.948, 3.772], [5.916, 1.082, 0.816], [1.678, 10.504, 0.99], [5.392, 6.11, 7.519], [7.599, 4.462, 0.198], [10.076, 1.521, 5.493]]}}, "structure_relaxed_by_dft": {"cubic_cell_side_angstrom": 10.513, "positions_angstrom": {"N": [[3.932, 0.169, 6.658], [1.485, 1.735, 7.438], [6.403, 2.069, 7.046], [3.298, 5.969, 1.352], [10.056, 8.796, 1.22], [8.406, 8.826, 9.266], [2.22, 6.188, 3.959], [0.458, 5.927, 1.798], [1.626, 3.778, 2.115], [3.106, 8.863, 4.435]], "O": [[9.353, 1.476, 2.911], [3.86, 3.875, 3.141], [8.497, 0.573, 7.79], [3.21, 3.679, 8.311], [7.887, 2.825, 4.602], [7.561, 8.763, 6.652], [4.319, 5.543, 5.28], [7.208, 4.675, 6.181], [7.791, 6.073, 8.488], [10.109, 5.694, 5.293], [3.979, 3.302, 0.439], [1.96, 9.559, 8.254], [10.044, 0.467, 10.139], [9.399, 6.582, 10.435], [3.387, 1.401, 2.039], [8.473, 10.479, 4.852], [7.024, 2.782, 2.052], [6.226, 6.057, 1.491], [1.951, 2.016, 10.085], [7.788, 8.289, 3.915], [5.265, 3.165, 5.034], [0.421, 8.088, 4.559], [9.211, 4.063, 2.571], [10.136, 6.958, 8.0], [1.308, 10.253, 5.833], [4.814, 7.108, 3.372], [4.61, 7.841, 5.962], [2.689, 3.494, 5.656], [0.775, 10.262, 3.332], [7.276, 2.247, 9.641], [7.942, 10.248, 1.192], [6.122, 10.22, 8.308], [3.377, 6.784, 8.996], [8.986, 3.034, 7.753], [0.751, 4.26, 7.455], [1.541, 7.607, 10.488], [4.369, 7.998, 0.691], [5.847, 9.889, 4.958], [4.414, 1.494, 9.015], [10.091, 3.642, 0.135], [1.886, 6.895, 6.351]], "Sc": [[0.113, 2.171, 9.251], [1.633, 7.6, 8.135], [9.418, 5.069, 7.093], [9.175, 9.911, 2.945]], "Si": [[7.659, 9.695, 7.994], [0.077, 7.264, 0.84], [0.931, 6.603, 5.054], [0.057, 4.223, 1.566], [5.178, 0.911, 7.643], [8.307, 2.675, 2.974], [2.03, 3.323, 7.163], [3.132, 7.057, 0.051], [1.47, 9.355, 4.465], [4.364, 9.431, 5.49], [4.819, 6.746, 1.792], [9.085, 9.74, 0.153], [2.035, 5.495, 2.413], [7.393, 9.322, 5.082], [7.752, 2.034, 8.142], [6.706, 3.188, 5.733], [3.686, 7.066, 4.626], [3.944, 4.042, 4.757], [8.861, 7.174, 9.007], [3.16, 2.97, 1.925], [2.199, 0.213, 7.147], [3.352, 2.643, 9.583]], "Sr": [[7.543, 5.965, 3.742], [5.907, 1.057, 0.848], [1.684, 10.474, 1.037], [5.407, 6.136, 7.487], [7.599, 4.423, 0.214], [10.119, 1.546, 5.442]]}}, "run_times": ["a learned potential's quench at 7 K/ps in LAMMPS, 4 melts to a run, 4 runs (399 to 401 atoms): 2,908 to 3,974 s each on 4 vCPUs (AMD EPYC).", "a learned potential's quench of 6 small cells in LAMMPS (81 atoms): 212 s on 4 vCPUs (AMD EPYC).", "r²SCAN relaxation, 6 runs (78 to 83 atoms): 62 to 84 s each on 16 vCPUs (Intel Xeon).", "r²SCAN single point, 6 runs (78 to 83 atoms): 12 to 14 s each on 16 vCPUs (Intel Xeon).", "HSE06 single point, 6 runs (78 to 83 atoms): 17 to 30 s each on 16 vCPUs (Intel Xeon)."]}